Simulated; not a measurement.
{"property": "ideal tensile strength", "host": "InP", "host_structure": "wurtzite", "load": "tension along [0 0 0 1]", "series": ["Ideal strengths of wurtzite InP", "The ideal strength of wurtzite crystals in tension along [0 0 0 1]"], "definition": "The crystal is stretched along [0 0 0 1], which is z, with its atoms and the other five stresses relaxed. The x axis is along [2 -1 -1 0]. The ideal strength is the first peak of the true stress against the engineering strain, along a path that keeps the cell's periodicity and the symmetry that the load leaves. It is an upper bound for a crystal with no defects, and real ones usually fail far below it.", "method": "r²SCAN, PBEsol and RPBE each relaxed the crystal and followed its own path, in VASP 6.6.1 (a patched build), in a cell of 4 atoms with 1,152 k-points and Gaussian smearing of 0.1 eV. All values are from plane waves to 600 eV and the PAW datasets In_d_GW and P_h. Stresses were corrected for the basis's Pulay stress. An optimiser of ours relaxed whatever the load's symmetry leaves free, until what was left should change the stress by about 1% or 0.02 GPa, though a point, even the peak, can be some 6% high where the crystal is about to give way. The highest point was then nudged, within that symmetry, and relaxed again more tightly. A fall of under 2% or 0.03 GPa isn't counted as a peak. The peak is the highest calculated point, so its strain can be off by half a step, and its stress can be about 2% low. HSE06 is a single point at r²SCAN's peak, on 81 k-points. Its stress is the slope of its energy along that path, with r²SCAN's change to the finer mesh added, so it only estimates its own peak. The runs had no spin, and at the highest stress a start from parallel moments found no lower state. r²SCAN's path was tested near its highest stress, and further back if it was unstable there. The test took the phonons by finite displacements (Phonopy), at the 8 wavevectors of a supercell of 32 atoms with 24 k-points, and long waves in every direction from the elastic constants under that stress. It misses instabilities at other wavevectors, and any that has healed by that strain. Wavevectors are in the conventional cell's reciprocal vectors. Gaps are those on the k-mesh. There is no spin–orbit coupling, zero-point motion or temperature.", "known_errors": "On the cases calculated so far, the main method missed its check against published measurements, most of them taken from abstracts or at second hand: the limit in tension should be at least the strength of the best whiskers, nanowires and sheets, and was 2.4 times that at the median of 31 axes. But it was over 10% below in 5, mostly fcc metals along [1 1 0], whose measurements are themselves doubtful. Over all, the order was right in 84% of the pairs whose measurements differ by over 30%. In a sample of cases, a finer k-mesh with less smearing moved most peaks by under 1%, but several metals' by up to 7%. Where a curve pauses, the mesh can also decide whether that pause counts as the first peak, and so change the value severalfold. Single points in a second code, our DFT code, on the same structures gave most peak stresses within 2%, and all over 1 GPa within 6%. Where PBEsol's peak was estimated in the same way as HSE06's, as a test, it missed that functional's own by 1% at the median, but by over 10% in a few cases.", "peak_stress_GPa": {"r2SCAN": 12.6, "PBEsol": 12.6, "RPBE": 9.28, "HSE06": 12.6}, "agreement": "The methods span 3.32 GPa, or 28% of their mean size.", "strain_at_the_peak_percent": {"r2SCAN": 16.0, "PBEsol": 16.7, "RPBE": 15.0}, "how_the_path_ends": {"r2SCAN, PBEsol and RPBE": "The stress passes through a smooth peak."}, "earlier_instability": "In r²SCAN no tested phonon or long wave is clearly unstable at a strain of 15.0%, where the stress is 100% of its highest.", "peak_stress_over_modulus_under_this_load_r2SCAN": 0.105, "unstrained_crystal": {"space_group": "P6_3mc (186)", "conventional_cell_to_which_the_indices_refer": {"r2SCAN": {"a_ang": 4.168, "c_ang": 6.845, "gamma": 120.0}, "PBEsol": {"a_ang": 4.149, "c_ang": 6.811, "gamma": 120.0}, "RPBE": {"a_ang": 4.248, "c_ang": 6.967, "gamma": 120.0}}, "modulus_under_this_load_from_the_elastic_constants_r2SCAN_GPa": 120, "the_same_from_a_parabola_through_the_path's_first_three_points_r2SCAN_GPa": 119, "structure_r2SCAN": {"cell_ang": [[4.168, 0.0, 0.0], [-2.084, 3.61, 0.0], [0.0, 0.0, 6.845]], "atoms_ang": ["In 0.000 2.407 0.008", "In 2.084 1.203 3.431", "P 0.000 2.407 2.572", "P 2.084 1.203 5.994"]}}, "path_r2SCAN": {"columns": ["strain_percent", "stress_GPa", "energy_meV_per_atom", "volume_change_percent", "strain_along_x_percent", "strain_along_y_percent", "the_In–P_bond_that_stretches_most_ang", "gap_eV"], "rows": ["0.0 | 0.01 | 0.0 | 0.0 | 0.0 | 0.0 | 2.564 | 1.09", "1.0 | 1.19 | 0.9 | 0.6 | -0.2 | -0.2 | 2.576 | 1.01", "2.5 | 2.93 | 5.9 | 1.5 | -0.5 | -0.5 | 2.597 | 0.88", "5.0 | 5.68 | 23.1 | 3.0 | -1.0 | -1.0 | 2.636 | 0.64", "7.5 | 8.16 | 50.4 | 4.7 | -1.3 | -1.3 | 2.684 | 0.38", "10.0 | 10.2 | 86.5 | 6.5 | -1.6 | -1.6 | 2.74 | 0.15", "12.5 | 11.7 | 129.4 | 8.5 | -1.8 | -1.8 | 2.81 | 0.0", "15.0 | 12.6 | 176.7 | 10.8 | -1.8 | -1.8 | 2.895 | 0.0", "16.0 | 12.6 | 197.2 | 11.8 | -1.8 | -1.8 | 2.939 | 0.0", "17.5 | 12.5 | 225.4 | 13.3 | -1.8 | -1.8 | 3.001 | 0.0", "20.0 | 11.3 | 271.8 | 16.3 | -1.6 | -1.6 | 3.134 | 0.18"]}, "tests_of_stability_r2SCAN": {"columns": ["strain_percent", "lowest_phonon", "stiffness_of_the_softest_long_wave_GPa"], "rows": ["15.0 | 1.38 THz at q = (0, 0, 0.5) | 15.3"]}, "path_PBEsol_strain_percent_and_stress_GPa": "0.0 0.0; 1.0 1.13; 2.5 2.79; 5.0 5.44; 7.5 7.81; 10.0 9.86; 12.5 11.4; 15.0 12.4; 16.7 12.6; 17.5 12.5; 18.8 12.3; 20.0 11.8", "path_RPBE_strain_percent_and_stress_GPa": "0.0 -0.01; 1.0 1.0; 2.5 2.45; 5.0 4.67; 7.5 6.58; 10.0 8.09; 12.5 9.05; 15.0 9.28; 16.2 9.1; 17.5 8.73", "at_the_highest_stress_r2SCAN": {"space_group": "P6_3mc (186)", "stresses_xx_yy_zz_yz_xz_xy_GPa_tension_positive": [-0.01, -0.01, 12.6, 0.0, 0.0, 0.0], "bonds_in_the_cell_with_their_lengths_unstrained_and_here_ang": ["2 In–P: 2.56 to 2.94", "6 In–P: 2.56 to 2.58"], "structure": {"cell_ang": [[4.092, 0.0, 0.0], [-2.046, 3.544, 0.0], [0.0, 0.0, 7.943]], "atoms_ang": ["In 0.000 2.363 0.028", "In 2.046 1.181 3.999", "P 0.000 2.363 2.967", "P 2.046 1.181 6.939"]}}, "gaps_there_on_HSE06's_mesh_eV": {"HSE06": 0.18, "r2SCAN": 0.0}, "run_times": ["r²SCAN relaxation of the crystal, in VASP (4 atoms): 426 s on 16 vCPUs (Intel Xeon).", "r²SCAN relaxations along the path, in VASP (4 atoms): 1,163 s on 16 vCPUs (AMD EPYC).", "r²SCAN single point at the peak, and a trial of moments, in VASP (4 atoms): 131 s on 16 vCPUs (AMD EPYC).", "HSE06 single point at the peak, in VASP (4 atoms): 488 s on 32 vCPUs (AMD EPYC).", "r²SCAN single point at the peak, in VASP (4 atoms): 20 s on 16 vCPUs (Intel Xeon).", "r²SCAN phonons and stiffness of the unstrained crystal, in VASP (32 atoms): 4,390 s on 32 vCPUs (AMD EPYC).", "r²SCAN phonons and stiffness of the strained crystal, in VASP (32 atoms): 4,548 s on 32 vCPUs (AMD EPYC).", "PBEsol relaxation of the crystal, in VASP (4 atoms): 66 s on 16 vCPUs (Intel Xeon).", "PBEsol relaxations along the path, in VASP (4 atoms): 484 s on 16 vCPUs (AMD EPYC).", "RPBE relaxation of the crystal, in VASP (4 atoms): 83 s on 16 vCPUs (AMD EPYC).", "RPBE relaxations along the path, in VASP (4 atoms): 473 s on 16 vCPUs (AMD EPYC)."]}